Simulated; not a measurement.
{"material": "P4/nmm SnO(001) on Pna2₁ CdP₂(100)", "family": "junctions of semiconductors and insulators", "design": {"substrate": "CdP2", "film": "SnO", "fit": 1}, "method": "One abrupt interface between two stoichiometric slabs in vacuum, at 0 K, with the film strained to the substrate. Indices are on the axes of each space group's standard setting. Each crystal was relaxed beforehand in r²SCAN+rVV10 in VASP. The learned potential PET-MAD ranked its faces and endings, and with D3 chose the arrangement, and but for magnetic metals and some other magnets set the film's thinning and inner displacements and each slab's far face, which DFT holds as they are. r²SCAN+rVV10 in our DFT code (PAW, 480 eV, dipole correction) relaxed up to 6 Å on each side of the interface, and the same atoms of each slab alone, for up to three pairs of endings. The values are those of the pair with the highest work of separation less the cost of its two cuts, which is the potential's less what the bare slabs gain in DFT. Band edges are those of the unstrained bulk crystals in HSE06, plus any spin–orbit shift from r²SCAN in VASP, lined up by the atoms' potentials in each slab's middle, and followed to the interface along any field there.", "check_against_measurements": {"summary": "The valence offsets were compared with published measurements on 103 pairs, whatever face was measured, and the conduction offsets on 40, many of them derived from measured gaps. They were 0.91 and 0.93 eV off (root mean square). Half of the valence offsets were within 0.38 eV, but 19 missed by over 1 eV, and the worst by 3.9 eV. Sorted afterwards, those with a face that is said to be made neutral by a partly filled plane, or with a warning of a field, did no better than predicting no change, and those with a gap of over 6 eV were about 1.2 eV off. The work and the dipole are unchecked. About a fifth of the library was added after this comparison: most of its magnets, ordered alloys and semimetals, every crystal of over 24 atoms, and those with Pr, Nd or a noble gas.", "properties": {"valence offset": {"bar": "missed, with a mean error in a change of 0.92 eV, against a bar of 0.35 and 1.76 for predicting no change", "least_change_taken_as_resolved": "0.95 eV"}, "conduction offset": {"bar": "missed, with a mean error in a change of 0.70 eV, against a bar of 0.35 and 1.42 for predicting no change", "least_change_taken_as_resolved": "0.95 eV"}}}, "warnings": ["Nothing tests how far the two crystals would react in time, or whether this interface could be grown. Other faces, endings or oxygen contents can give very different values."], "caution": "Some of these results are doubtful; see the notes after them.", "substrate": {"formula": "CdP2", "space_group": "Pna2_1", "lattice_lengths_A": [9.919, 5.402, 5.17], "face": "(100)", "cells_in_the_ending": 1, "outer_planes_before_relaxing": "Cd, P at 0.3 Å, P₂ at 1.5 Å, P at 2.7 Å", "on_the_relaxed_bare_face": "each element's outermost atom lies at a depth of 0.0 Å for P and 0.3 Å for Cd", "hse06_gap_eV": 2.12, "r2scan_rvv10_gap_without_spin_orbit_coupling_eV": 1.6, "spin_orbit_coupling_included": true, "bare_ionisation_energy_eV": 5.06, "bare_electron_affinity_eV": 2.94}, "film": {"formula": "SnO", "space_group": "P4/nmm", "lattice_lengths_A": [3.797, 3.797, 4.771], "face": "(001)", "cells_in_the_ending": 1, "outer_planes_before_relaxing": "Sn, O₂ at 1.2 Å, Sn at 2.3 Å", "on_the_relaxed_bare_face": "each element's outermost atom lies at a depth of 0.0 Å for Sn and 1.2 Å for O", "note": "The lattice lengths are the unstrained crystal's, and the bare levels the strained film's.", "hse06_gap_eV": 0.24, "r2scan_rvv10_gap_without_spin_orbit_coupling_eV": -0.01, "spin_orbit_coupling_included": true, "bare_ionisation_energy_eV": 4.38, "bare_electron_affinity_eV": 4.14}, "fit": "2 cells of SnO(001) on 1 of CdP₂(100), with [1-10] along [001], in 27.9 Å² and 64 atoms; the film is strained by +0.6% and −3.7% in the plane and +1.3% along its normal", "values": {"valence_offset_eV": 0.27, "conduction_offset_eV": -1.6, "work_of_separation_J_per_m2": 0.49, "shortest_distance_across_A": 3.09, "interface_dipole_eV": -0.4, "alignment": "straddling (type I), with the lower conduction edge in SnO and the higher valence edge in SnO"}, "standard_errors": {}, "definitions": {"valence_offset_eV": "The film's valence edge less the substrate's.", "conduction_offset_eV": "The film's conduction edge less the substrate's.", "work_of_separation_J_per_m2": "The energy to part the interface into two relaxed slabs, with the film still strained.", "shortest_distance_across_A": "The shortest distance between an atom of the substrate and one of the film.", "interface_dipole_eV": "How far joining raises the film's levels against the substrate's, from where a common vacuum level puts them."}, "search": ["the learned potential PET-MAD, with D3's dispersion, relaxed 32 placings, and has a work of separation of 0.53 J/m² for this one", "CdP₂ ends, before relaxing and in one cell of its face, in Cd, P at 0.3 Å, P₂ at 1.5 Å, P at 2.7 Å", "SnO ends, before relaxing and in one cell of its face, in Sn, O₂ at 1.2 Å, Sn at 2.3 Å"], "other_endings": [], "bonding": "shortest distance across 3.09 Å (Sn–Cd, the film's atom first); contacts within 1.17 times their covalent radii and 0.7 Å of both atoms' shortest: Sn–Cd 7.2 per nm² at 3.09–3.28 Å", "structure": {"cell_A": [[5.17, 0.0, 0.0], [0.0, 5.402, 0.0], [0.0, 0.0, 56.0]], "symbols": "Cd P P P P Cd Cd P P P P Cd Cd P P P P Cd Cd P P P P Cd Sn O O Sn Sn O O Sn Sn O O Sn Sn O O Sn Sn O O Sn Sn O O Sn Sn O O Sn Sn O O Sn Sn O O Sn Sn O O Sn", "substrate_atoms": 24, "positions_from_the_learned_potential_A": [[2.79, 0.64, 7.19], [4.52, 2.5, 6.9], [3.41, 3.84, 8.19], [0.71, 1.5, 8.35], [1.79, 3.02, 9.45], [0.01, 4.85, 9.79], [2.59, 2.16, 11.69], [4.38, 0.32, 12.02], [3.36, 4.18, 13.14], [0.77, 1.23, 13.27], [1.79, 5.08, 14.39], [0.0, 3.24, 14.73], [2.59, 0.54, 16.65], [4.38, 2.38, 16.98], [3.36, 3.93, 18.1], [0.77, 1.48, 18.23], [1.79, 3.02, 19.35], [0.0, 4.86, 19.69], [2.59, 2.17, 21.6], [4.36, 0.31, 21.91], [3.34, 4.18, 23.06], [0.79, 1.19, 23.15], [1.89, 5.2, 24.37], [0.14, 3.3, 24.5], [3.86, 2.14, 49.1], [2.57, 3.49, 47.92], [2.57, 0.79, 47.92], [1.28, 2.14, 46.74], [3.86, 2.13, 44.16], [2.57, 3.48, 42.98], [2.57, 0.78, 42.99], [1.28, 2.13, 41.81], [3.86, 2.13, 39.32], [2.57, 3.48, 38.15], [2.57, 0.78, 38.15], [1.28, 2.13, 36.98], [3.86, 2.13, 34.49], [2.57, 3.48, 33.32], [2.57, 0.78, 33.32], [1.28, 2.13, 32.15], [3.82, 2.12, 29.4], [2.57, 3.49, 28.14], [2.57, 0.79, 28.07], [1.21, 2.16, 27.09], [1.28, 4.84, 49.1], [5.15, 0.79, 47.92], [5.16, 3.49, 47.92], [3.86, 4.84, 46.74], [1.28, 4.83, 44.16], [5.16, 0.78, 42.98], [5.16, 3.48, 42.99], [3.86, 4.83, 41.81], [1.28, 4.83, 39.32], [5.16, 0.78, 38.15], [5.16, 3.48, 38.15], [3.86, 4.83, 36.98], [1.28, 4.83, 34.49], [5.16, 0.78, 33.32], [5.16, 3.48, 33.32], [3.86, 4.83, 32.15], [1.32, 4.85, 29.4], [5.16, 0.79, 28.27], [5.16, 3.48, 28.37], [3.91, 4.82, 27.04]], "relaxed_positions_A": [[2.79, 0.64, 7.19], [4.52, 2.5, 6.9], [3.41, 3.84, 8.19], [0.71, 1.5, 8.35], [1.79, 3.02, 9.45], [0.01, 4.85, 9.79], [2.59, 2.16, 11.69], [4.38, 0.32, 12.02], [3.36, 4.18, 13.14], [0.77, 1.23, 13.27], [1.79, 5.08, 14.39], [0.0, 3.24, 14.73], [2.59, 0.54, 16.65], [4.38, 2.38, 16.98], [3.36, 3.93, 18.1], [0.77, 1.48, 18.23], [1.79, 3.02, 19.35], [0.0, 4.86, 19.69], [2.6, 2.17, 21.61], [4.38, 0.32, 21.93], [3.31, 4.22, 23.08], [0.79, 1.22, 23.17], [1.89, 5.24, 24.42], [0.13, 3.34, 24.47], [3.85, 2.13, 48.86], [2.55, 3.48, 47.68], [2.55, 0.78, 47.68], [1.26, 2.13, 46.51], [3.85, 2.12, 43.92], [2.55, 3.47, 42.75], [2.55, 0.77, 42.75], [1.26, 2.12, 41.58], [3.85, 2.12, 39.09], [2.55, 3.47, 37.92], [2.55, 0.77, 37.92], [1.26, 2.12, 36.75], [3.85, 2.12, 34.26], [2.55, 3.47, 33.09], [2.55, 0.77, 33.09], [1.26, 2.12, 31.92], [3.81, 2.1, 29.41], [2.55, 3.47, 28.19], [2.55, 0.78, 28.12], [1.21, 2.12, 27.09], [1.26, 4.83, 48.86], [5.14, 0.78, 47.68], [5.14, 3.48, 47.68], [3.85, 4.83, 46.51], [1.26, 4.82, 43.92], [5.14, 0.76, 42.75], [5.14, 3.47, 42.75], [3.85, 4.82, 41.58], [1.26, 4.82, 39.09], [5.14, 0.76, 37.92], [5.14, 3.47, 37.92], [3.85, 4.82, 36.75], [1.26, 4.82, 34.26], [5.14, 0.76, 33.09], [5.14, 3.47, 33.09], [3.85, 4.82, 31.92], [1.29, 4.82, 29.41], [5.13, 0.75, 28.27], [5.14, 3.45, 28.38], [3.87, 4.79, 27.04]], "largest_force_eV_per_A": 0.058}, "notes_on_the_results": {"warnings": ["r²SCAN all but closes SnO's gap, so its edges are less sure."]}, "run_times": ["structure search with the learned potential PET-MAD and D3 (64 atoms): 89 s on 16 vCPUs (Intel Xeon).", "r²SCAN+rVV10 potentials and edges of a bulk crystal in our DFT code, 2 runs (4 to 12 atoms): 7 s each on 16 vCPUs (AMD EPYC, Intel Xeon).", "HSE06 band edges of a bulk crystal in our DFT code, 2 runs (4 to 12 atoms): 8 to 13 s each on 16 vCPUs (AMD EPYC).", "r²SCAN+rVV10 relaxation of a slab in our DFT code, 3 runs (24 to 64 atoms): 25 to 189 s each on 16 vCPUs (AMD EPYC).", "r²SCAN+rVV10 single point of a slab in our DFT code, 3 runs (24 to 64 atoms): 15 to 61 s each on 16 vCPUs (AMD EPYC)."]}